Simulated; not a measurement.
{"series": "Adsorption of the chlorosilanes on a free monolayer of MoS₂, beyond DFT", "what_changes": "the number of Cl", "about": "These values are gathered from the members' own records, and the series may have further members that aren't given here. A pair of members is compared in the methods that have both. The methods disagree on it if two put it in opposite orders, each by more than any stated margin, and it's otherwise too close to tell if one is within that margin. Signs are counted likewise. A percentage is null where the mean size is within the margin. Agreement between methods doesn't show that they're right.", "quantities": [{"quantity": "adsorption energy, in eV", "methods_and_checks": ["Plane-wave PAW DFT, with one adsorbate in a periodic slab's cell. A learned potential proposed the poses, r²SCAN+rVV10 relaxed the best, and the other functionals took its lowest structure, which they relaxed again on metals and left as it was elsewhere, so another form may be lower in them. Each value is for the lowest structure found in which the adsorbate stays whole, counted from the clean slab and the free adsorbate, and is negative for binding. A member that reacted in every start, or in effect in its lowest structure, is missing. Reactions weren't searched for and no barrier was calculated, so a member with no remark on a lower product may be only metastable too. Members can also differ in their cell, as each one's coverage shows, and unlike surfaces in their slab's thickness and in how fully they're ended. The methods beyond DFT are single points on r²SCAN+rVV10's structures. The RPA takes the whole slab and PBEsol's orbitals, and rSE adds renormalised single excitations. A CCSD(T)-corrected value is RPA+rSE's on the slab, or failing that r²SCAN+rVV10's, plus CCSD(T)'s difference from it on a capped cluster."], "members": [{"member": "SiH4", "note": "0.7 per nm²; no bond to the surface; in r²SCAN+rVV10 its class is unchecked against measurements; in RPA+rSE its class is unchecked against measurements", "RPA+rSE": -0.18, "RPA": -0.15, "r²SCAN+rVV10": -0.18, "rev-vdW-DF2": -0.19, "RPBE-D3": -0.22, "HSE06-D3": -0.31, "ωB97M-V": -0.23}, {"member": "SiH2Cl2", "note": "0.7 per nm²; no bond to the surface; in r²SCAN+rVV10 its class is unchecked against measurements; in RPA+rSE its class is unchecked against measurements", "RPA+rSE": -0.32, "RPA": -0.27, "r²SCAN+rVV10": -0.32, "rev-vdW-DF2": -0.32, "RPBE-D3": -0.36, "HSE06-D3": -0.52, "ωB97M-V": -0.4}, {"member": "SiCl4", "note": "0.7 per nm²; no bond to the surface; in r²SCAN+rVV10 its class is unchecked against measurements; in RPA+rSE its class is unchecked against measurements", "RPA+rSE": -0.38, "RPA": -0.33, "r²SCAN+rVV10": -0.38, "rev-vdW-DF2": -0.37, "RPBE-D3": -0.42, "HSE06-D3": -0.62, "ωB97M-V": -0.47}], "agreement": {"margin": 0.05, "all methods": {"on_each_member's_sign": {"agree": 3, "disagree": 0}, "on_each_pair's_order": {"agree": 2, "disagree": 0, "too_close_to_tell": 1}}, "RPA against RPA+rSE": {"on_each_member's_sign": {"agree": 3, "disagree": 0}, "on_each_pair's_order": {"agree": 3, "disagree": 0}, "mean_difference": 0.0433, "mean_absolute_difference_as_percent_of_the_mean_size": 14.8, "mean_absolute_difference_in_changes_between_members_as_percent_of_their_mean_size": 10.0}, "r²SCAN+rVV10 against RPA+rSE": {"on_each_member's_sign": {"agree": 3, "disagree": 0}, "on_each_pair's_order": {"agree": 3, "disagree": 0}, "mean_difference": 0.0, "mean_absolute_difference_as_percent_of_the_mean_size": 0.0, "mean_absolute_difference_in_changes_between_members_as_percent_of_their_mean_size": 0.0}, "rev-vdW-DF2 against RPA+rSE": {"on_each_member's_sign": {"agree": 3, "disagree": 0}, "on_each_pair's_order": {"agree": 2, "disagree": 0, "too_close_to_tell": 1}, "mean_difference": 0.0, "mean_absolute_difference_as_percent_of_the_mean_size": 2.3, "mean_absolute_difference_in_changes_between_members_as_percent_of_their_mean_size": 10.0}, "RPBE-D3 against RPA+rSE": {"on_each_member's_sign": {"agree": 3, "disagree": 0}, "on_each_pair's_order": {"agree": 3, "disagree": 0}, "mean_difference": -0.04, "mean_absolute_difference_as_percent_of_the_mean_size": 13.6, "mean_absolute_difference_in_changes_between_members_as_percent_of_their_mean_size": 0.0}, "HSE06-D3 against RPA+rSE": {"on_each_member's_sign": {"agree": 3, "disagree": 0}, "on_each_pair's_order": {"agree": 3, "disagree": 0}, "mean_difference": -0.19, "mean_absolute_difference_as_percent_of_the_mean_size": 64.8, "mean_absolute_difference_in_changes_between_members_as_percent_of_their_mean_size": 55.0}, "ωB97M-V against RPA+rSE": {"on_each_member's_sign": {"agree": 3, "disagree": 0}, "on_each_pair's_order": {"agree": 3, "disagree": 0}, "mean_difference": -0.0733, "mean_absolute_difference_as_percent_of_the_mean_size": 25.0, "mean_absolute_difference_in_changes_between_members_as_percent_of_their_mean_size": 20.0}}}]}